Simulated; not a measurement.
{"reaction": "Rh(Me-amd)(CO)2 + H2S → RhH(Me-amd)(SH)(CO)2", "what": "Oxidative addition in the gas: the metal inserts into the S–H bond of H2S.", "abbreviations": {"Me-amd": "N,N'-dimethylacetamidinate, C4H9N2"}, "about": "One reaction of two uncharged molecules in the gas. The first is a precursor for atomic layer or chemical vapour deposition, a fragment of one or the product of its earlier exchanges, and the other a co-reactant, etchant, by-product or radical that it may meet. Such reactions run where doses overlap, and are only analogues of those on a surface. The reaction was listed by rule, so the same pair may react faster in another way, and its molecules may never have been made. Each is taken as a monomer, though some, such as BH3 and many of Al's, dimerise. Formulas show which atoms are joined, and no multiple bonds.", "method": {"program": "PySCF 2.15.1, in Gaussian basis sets with density fitting. Elements beyond Kr have scalar-relativistic core potentials, and lighter ones no relativity.", "search": "The learned potential OrbMol-v2 searched each molecule's shapes, conformers and spins. It sought the path from random guesses with the bonds half made, and by drawing the free molecules together, and followed each saddle down on both sides. Isomers of one complex are taken to interconvert freely.", "structures": "The lowest few forms of each molecule and the lowest path's saddles were relaxed in ωB97X-D3(BJ), in def2-TZVP with def2-SVP on C and H. So were that path's intermediates, and the reactants' complex and the deepest one where the potential binds them by over 34 kJ/mol, in one whole spin. That functional also gave the harmonic vibrations (by finite differences), the dipoles, the Mayer bond orders and the Hirshfeld charges, whose free atoms are spherical, spin-restricted Hartree–Fock ones.", "energies": "Single points on those structures in def2-TZVPD, with no counterpoise correction. ωB97M-V is the main method, and each molecule has the spin that is lowest in it. Open shells are unrestricted, and so is a singlet saddle, pair's complex or molecule with a partly filled d shell, where ωB97X-D3(BJ) finds that lower. Those states were tested for stability only in that functional, from which the others start. The d⁰ molecules of Cr, Ru and Os were tested too, unless a doubt says otherwise, but are taken as open shells only where all four functionals prefer that by 8 kJ/mol or more, since exact exchange favours it. Other singlet molecules are restricted and untested. r²SCAN has no exact exchange, and usually puts barriers too low. Spin–orbit coupling is left out, but for the levels of free O, OH and halogen atoms, which are from separate first-order PBE0 runs in our DFT code.", "thermal_terms": "Ideal gases at 1 bar, of rigid rotors with unscaled harmonic vibrations, each in one conformer. The entropy of modes under about 100 cm⁻¹ is damped by Grimme's formula. All the methods share these terms.", "rates": "Transition-state theory from the free reactants over each saddle, with Eckart's tunnelling. That is in series with their meeting, as hard spheres 5 Å across, and with the products' parting, by detailed balance with such a meeting (or for a single product, with its falling apart at kT/h). They're forward rates, in the limit of high pressure, with any complex in a steady state. An error of 10 kJ/mol changes one eightfold at 300 °C. The shared entropies' error can be tenfold too, and isn't in the spread."}, "known_errors": ["Against measurements on small molecules, ωB97M-V missed three of our five marks. Its reaction enthalpies are off by 7 kJ/mol on average (8%) in 27 cases with no transition metal, which passed, and by 20 (24%) in 14 with one, which missed. Its 16 rates of abstraction are off threefold on average, which passed. Its 12 other rates are off twentyfold, and their changes between like cases by 106%, which missed. The worst are its only two of transition metals: Ti(NMe2)4 with NH3 is ten million times too slow, for no known reason, and Fe(CO)4 with H2, which changes spin, 20,000 times too fast. Its 20 activation energies are off by 7 kJ/mol (42%), which missed. In that order CCSD(T), which lacks that Ti case, is off by 6%, 16%, elevenfold, eightfold and 21%. Four more cases have no calculated rate. Nearly all the rates are of silanes and germanes, and none is of Mo, W, Ru, Rh or Ir, nor of an exchange between centres, a silylation, an addition to an oxo or a transfer of O.", "In 47 random cases with a rate, most of them small, a separate search from other random starts gave one over ten times higher in 1 (2%), by 300,000 times, and over ten times lower in 2.", "DFT refines only the potential's lowest saddle for a stage, unless that fails. "], "molecules": {"Rh(Me-amd)(CO)2": {"spin": "singlet", "charges_e": ["Rh +0.22"], "dipole_D": 3.68, "symmetry_number": 1}, "H2S": {"spin": "singlet", "reacting_bonds": ["S–H 1.34 Å, order 0.99"], "charges_e": ["S -0.13"], "dipole_D": 1.16, "symmetry_number": 2}, "RhH(Me-amd)(SH)(CO)2": {"spin": "singlet", "reacting_bonds": ["Rh–S 2.35 Å, order 0.94", "Rh–H 1.56 Å, order 0.87"], "charges_e": ["Rh +0.36"], "dipole_D": 2.6, "symmetry_number": 1}}, "the_parted_bond_in_the_product": "S–H 2.80 Å, order 0.03", "reaction_enthalpy_at_298_K_kJ_mol": {"ωB97M-V": 10.4, "PW6B95-D3(BJ)": 18.7, "PBE0-D3(BJ)": 9.4, "r²SCAN-D4": -3.8, "range": "22.5 kJ/mol, 213% of their mean size", "signs": "differ"}, "of_which_zero_point_kJ_mol": 8.7, "reaction_entropy_at_298_K_J_mol_K": -153.7, "ωB97M-V_reaction_free_energy_at_1_bar_kJ_mol": {"100 °C": 67.9, "200 °C": 83.5, "300 °C": 98.9, "400 °C": 114.1}, "paths": [{"whole_spin": "singlet", "tries": 160, "path": "The lowest found. A lower one may exist.", "stages": [{"saddle_between": "the reactants' complex and the product, by descents on the potential, whose saddle is like this one", "imaginary_mode_cm-1": "640i", "enthalpy_over_the_free_reactants_at_298_K_kJ_mol": {"ωB97M-V": 72.2, "PW6B95-D3(BJ)": 72.4, "PBE0-D3(BJ)": 60.0, "r²SCAN-D4": 45.5, "range": "26.9 kJ/mol, 43% of their mean size", "signs": "agree"}, "of_which_zero_point_kJ_mol": 0.5, "entropy_at_298_K_J_mol_K": -148.7, "parting": ["S–H 1.65 Å, order 0.46"], "forming": ["Rh–S 2.43 Å, order 0.69", "Rh–H 1.65 Å, order 0.51"], "charge_on_the_first_reactants_atoms_e": 0.1, "structure_Å": "Rh 0.00 0.00 0.00; C 2.13 0.05 2.36; H 2.89 -0.41 1.71; H 2.64 0.75 3.04; H 1.69 -0.76 2.98; N 1.15 0.72 1.54; C 0.27 1.63 2.00; C 0.42 2.26 3.36; H 1.45 2.62 3.52; H 0.20 1.51 4.14; H -0.27 3.10 3.49; N -0.70 1.84 1.16; C -1.82 2.71 1.44; H -2.50 2.29 2.21; H -1.51 3.72 1.76; H -2.42 2.83 0.52; C -1.21 -0.51 -1.36; O -1.97 -0.83 -2.15; C 1.39 0.47 -1.20; O 2.28 0.72 -1.87; S -0.89 -1.55 1.64; H 0.24 -1.57 0.43; H -1.68 -2.36 0.91"}]}], "rates": {"°C": [100, 200, 300, 400], "log10_rate_constant_cm3_per_molecule_and_s": {"ωB97M-V": [-24.2, -22.0, -20.5, -19.4], "PW6B95-D3(BJ)": [-24.2, -22.0, -20.5, -19.4], "PBE0-D3(BJ)": [-22.5, -20.6, -19.4, -18.4], "r²SCAN-D4": [-20.5, -19.0, -18.0, -17.3], "range": [3.7, 3.0, 2.5, 2.1]}, "ωB97M-V_log10_chance_per_collision": [-14.8, -12.6, -11.2, -10.1], "ωB97M-V_limited_at_300_°C_by": "a saddle", "ωB97M-V_tunnelling_factor_at_the_highest_saddle": [1.3, 1.2, 1.1, 1.1]}, "doubts": ["A single product has to lose its energy in collisions, so at a reactor's low pressure the rate can be far lower, or the product may fall apart in another way.", "Some of these results are doubtful; see the notes after them."], "notes_on_the_results": {"doubts": ["In ωB97X-D3(BJ) RhH(Me-amd)(SH)(CO)2 has a singlet form at least 72 kJ/mol lower, in which a new N–C bond has formed, so it may not last."]}, "run_times": ["search over shapes, conformers and spins, with the learned potential OrbMol-v2, 3 runs (3 to 23 atoms): 6 to 210 s each on 4 vCPUs (AMD EPYC, Intel Xeon).", "ωB97X-D3(BJ) relaxations and vibrations, and single points in four functionals, in PySCF, 2 runs (20 to 23 atoms): 1,319 to 4,168 s each on 16 vCPUs (AMD EPYC).", "ωB97X-D3(BJ) relaxations and vibrations, and single points in four functionals, in PySCF (3 atoms): 7 s on 4 vCPUs (Intel Xeon).", "search for a reaction's path, with the learned potential OrbMol-v2, 2 runs (23 atoms): 1,057 to 1,170 s each on 16 vCPUs (AMD EPYC).", "ωB97X-D3(BJ) saddle search and vibrations, and single points in four functionals, in PySCF (23 atoms): 2,612 s on 16 vCPUs (Intel Xeon)."]}